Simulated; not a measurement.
{"series": "Reactions with PH3 in the gas: protolysis, by its H–PH2, at a precursor's C2H5", "what_changes": "the precursor, which may be a fragment of one or the product of its earlier exchanges, and may never have been made", "about": "These values are gathered from the members' own records, and the series may have further members that aren't given here. A pair of members is compared in the methods that have both. The methods disagree on it if two put it in opposite orders, each by more than any stated margin, and it's otherwise too close to tell if one is within that margin. Signs are counted likewise. A percentage is null where the mean size is within the margin. Agreement between methods doesn't show that they're right.", "quantities": [{"quantity": "the reaction's enthalpy at 298 K, in kJ/mol", "methods_and_checks": ["Single points in def2-TZVPD in PySCF, on ωB97X-D3(BJ) structures (or in a few cases ωB97X-V's) that the learned potential OrbMol-v2 proposed, with harmonic thermal terms. Each is one reaction of free molecules in the gas, which was listed by rule, and the pair may react faster in another way. Against measurements on small molecules, ωB97M-V missed three of our five marks. Its reaction enthalpies are off by 7 kJ/mol on average (8%) in 27 cases with no transition metal, which passed, and by 20 (24%) in 14 with one, which missed. Its 16 rates of abstraction are off threefold on average, which passed. Its 12 other rates are off twentyfold, and their changes between like cases by 106%, which missed. The worst are its only two of transition metals: Ti(NMe2)4 with NH3 is ten million times too slow, for no known reason, and Fe(CO)4 with H2, which changes spin, 20,000 times too fast. Its 20 activation energies are off by 7 kJ/mol (42%), which missed. In that order CCSD(T), which lacks that Ti case, is off by 6%, 16%, elevenfold, eightfold and 21%. Four more cases have no calculated rate. Nearly all the rates are of silanes and germanes, and none is of Mo, W, Ru, Rh or Ir, nor of an exchange between centres, a silylation, an addition to an oxo or a transfer of O."], "members": [{"member": "Al(C2H5)3 + PH3 → Al(C2H5)2(PH2) + C2H6", "ωB97M-V": -57.4, "PW6B95-D3(BJ)": -65.7, "PBE0-D3(BJ)": -67.7, "r²SCAN-D4": -65.8}, {"member": "Ga(C2H5)3 + PH3 → Ga(C2H5)2(PH2) + C2H6", "ωB97M-V": -66.4, "PW6B95-D3(BJ)": -74.9, "PBE0-D3(BJ)": -75.4, "r²SCAN-D4": -74.8}, {"member": "Ru(C2H5)Cp(CO)2 + PH3 → Ru(PH2)Cp(CO)2 + C2H6 (Cp is cyclopentadienyl, C5H5)", "note": "Its own record has doubts.", "ωB97M-V": -91.7, "PW6B95-D3(BJ)": -97.0, "PBE0-D3(BJ)": -98.6, "r²SCAN-D4": -91.9}], "agreement": {"margin": 4.0, "all methods": {"on_each_member's_sign": {"agree": 3, "disagree": 0}, "on_each_pair's_order": {"agree": 3, "disagree": 0}}, "PW6B95-D3(BJ) against ωB97M-V": {"on_each_member's_sign": {"agree": 3, "disagree": 0}, "on_each_pair's_order": {"agree": 3, "disagree": 0}, "mean_difference": -7.37, "mean_absolute_difference_as_percent_of_the_mean_size": 10.3, "mean_absolute_difference_in_changes_between_members_as_percent_of_their_mean_size": 9.3}, "PBE0-D3(BJ) against ωB97M-V": {"on_each_member's_sign": {"agree": 3, "disagree": 0}, "on_each_pair's_order": {"agree": 3, "disagree": 0}, "mean_difference": -8.73, "mean_absolute_difference_as_percent_of_the_mean_size": 12.2, "mean_absolute_difference_in_changes_between_members_as_percent_of_their_mean_size": 9.9}, "r²SCAN-D4 against ωB97M-V": {"on_each_member's_sign": {"agree": 3, "disagree": 0}, "on_each_pair's_order": {"agree": 3, "disagree": 0}, "mean_difference": -5.67, "mean_absolute_difference_as_percent_of_the_mean_size": 7.9, "mean_absolute_difference_in_changes_between_members_as_percent_of_their_mean_size": 23.9}}}, {"quantity": "the enthalpy of the fastest path's highest saddle over the free reactants at 298 K, in kJ/mol", "methods_and_checks": ["Single points in def2-TZVPD in PySCF, on ωB97X-D3(BJ) structures (or in a few cases ωB97X-V's) that the learned potential OrbMol-v2 proposed, with harmonic thermal terms. Each is one reaction of free molecules in the gas, which was listed by rule, and the pair may react faster in another way. Against measurements on small molecules, ωB97M-V missed three of our five marks. Its reaction enthalpies are off by 7 kJ/mol on average (8%) in 27 cases with no transition metal, which passed, and by 20 (24%) in 14 with one, which missed. Its 16 rates of abstraction are off threefold on average, which passed. Its 12 other rates are off twentyfold, and their changes between like cases by 106%, which missed. The worst are its only two of transition metals: Ti(NMe2)4 with NH3 is ten million times too slow, for no known reason, and Fe(CO)4 with H2, which changes spin, 20,000 times too fast. Its 20 activation energies are off by 7 kJ/mol (42%), which missed. In that order CCSD(T), which lacks that Ti case, is off by 6%, 16%, elevenfold, eightfold and 21%. Four more cases have no calculated rate. Nearly all the rates are of silanes and germanes, and none is of Mo, W, Ru, Rh or Ir, nor of an exchange between centres, a silylation, an addition to an oxo or a transfer of O."], "members": [{"member": "Al(C2H5)3 + PH3 → Al(C2H5)2(PH2) + C2H6", "ωB97M-V": 79.5, "PW6B95-D3(BJ)": 64.9, "PBE0-D3(BJ)": 49.7, "r²SCAN-D4": 44.7}, {"member": "Ga(C2H5)3 + PH3 → Ga(C2H5)2(PH2) + C2H6", "ωB97M-V": 102.6, "PW6B95-D3(BJ)": 90.0, "PBE0-D3(BJ)": 76.1, "r²SCAN-D4": 70.0}, {"member": "Ru(C2H5)Cp(CO)2 + PH3 → Ru(PH2)Cp(CO)2 + C2H6 (Cp is cyclopentadienyl, C5H5)", "note": "Its own record has doubts.", "ωB97M-V": 197.1, "PW6B95-D3(BJ)": 187.8, "PBE0-D3(BJ)": 171.5, "r²SCAN-D4": 166.9}], "agreement": {"margin": 4.0, "all methods": {"on_each_member's_sign": {"agree": 3, "disagree": 0}, "on_each_pair's_order": {"agree": 3, "disagree": 0}}, "PW6B95-D3(BJ) against ωB97M-V": {"on_each_member's_sign": {"agree": 3, "disagree": 0}, "on_each_pair's_order": {"agree": 3, "disagree": 0}, "mean_difference": -12.2, "mean_absolute_difference_as_percent_of_the_mean_size": 9.6, "mean_absolute_difference_in_changes_between_members_as_percent_of_their_mean_size": 4.5}, "PBE0-D3(BJ) against ωB97M-V": {"on_each_member's_sign": {"agree": 3, "disagree": 0}, "on_each_pair's_order": {"agree": 3, "disagree": 0}, "mean_difference": -27.3, "mean_absolute_difference_as_percent_of_the_mean_size": 21.6, "mean_absolute_difference_in_changes_between_members_as_percent_of_their_mean_size": 3.6}, "r²SCAN-D4 against ωB97M-V": {"on_each_member's_sign": {"agree": 3, "disagree": 0}, "on_each_pair's_order": {"agree": 3, "disagree": 0}, "mean_difference": -32.5, "mean_absolute_difference_as_percent_of_the_mean_size": 25.7, "mean_absolute_difference_in_changes_between_members_as_percent_of_their_mean_size": 3.9}}}]}